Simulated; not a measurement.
{"property": "segregation of a dopant, solute or vacancy to a planar fault", "host": "Mo", "host_structure": "bcc", "fault": "top of the slip by 1/2[1 1 -1] on (1 1 2)", "guest": "Nb on a site of Mo", "series": ["Guests on sites of Mo at the top of the slip by 1/2[1 1 -1] on (1 1 2) in bcc Mo"], "definition": "A segregation energy is that of the cell with the guest at a site, less that with it at the reference, 11.0 Å from the fault's middle. A negative one means that the fault binds the guest. The crystal has slipped by 0.43 of the vector, where its energy is highest, so a negative one lowers the barrier to slip.", "method": "r²SCAN, with plane waves and PAW, in a fixed periodic cell of 102 sites, in which the faults lie 22 Å apart and the guest 8.9 Å from its images. The learned potential PET-MAD, which knows no charge, relaxed 15 starts, with the guest or its neighbours pushed off each site. r²SCAN relaxed every atom, from each ideal site, keeping each start's symmetry, with each atomic plane's centre held sideways. The plane waves faded out smoothly about a cutoff of 450 eV, with Gaussian smearing of 0.2 eV, and energies are taken to zero width. It was relaxed on 4×4×1 k-points, and its energy is on 7×7×2. The DFT code's search for lower electronic states ran on each final structure, on the coarser mesh, and included magnetic ones. PBEsol and RPBE repeated the main sites as single points on r²SCAN's structures, at 300 and 300 eV. The structures were scaled by 0.993 for PBEsol and 1.008 for RPBE, which brings the pure host to that functional's own volume. There is no spin–orbit coupling, and no vibration or temperature. Neighbours are listed out to 3.33 Å, or to 1.22 times the nearest one's distance if that is more.", "known_errors": "These segregation energies haven't been checked against measurements. Wider or longer cells, or denser k-meshes, moved the energies of ten substitutional solutes in nonmagnetic elemental metals by 0.005 eV (5%) on average, and at most by 0.02. Larger cells weren't tried in compounds. A search with three times the starts and no symmetry changed one of 13 cases drawn at random, none of them an interstitial, by over 0.01 eV. That was Ni in TiN, by 0.06, which can leave its site in several directions. A metal's expansion is an estimate, corrected by the finer mesh's stress and a guessed stiffness, and can differ by 0.05 Å from its relaxed structure's.", "segregation_energy_on_the_site_nearest_the_fault's_middle_eV": {"r2SCAN": 0.005, "PBEsol": 0.039, "RPBE": 0.033}, "agreement": "A method is within 0.01 of zero, so the sign is unsure. They span 0.034, or 132% of their mean size.", "sites": [{"height_ang": -0.75, "segregation_energy_eV": {"r2SCAN": 0.005, "PBEsol": 0.039, "RPBE": 0.033}, "r2SCAN": {"without_the_guest": {"neighbours_ang": "2 Mo at 2.701, 3 Mo at 2.724, 2 Mo at 2.729, 1 Mo at 2.857, 3 Mo at 3.147", "bader_charge_e": -0.03}, "neighbours_ang": "2 Mo at 2.745, 2 Mo at 2.765, 1 Mo at 2.781, 1 Mo at 2.819, 1 Mo at 2.824, 1 Mo at 2.844, 2 Mo at 3.173, 1 Mo at 3.192", "move_off_the_site_ang": 0.05, "bader_charge_e": 0.64, "segregation_on_the_coarser_mesh_eV": 0.021}}, {"height_ang": -2.03, "segregation_energy_eV": {"r2SCAN": 0.024, "PBEsol": 0.043, "RPBE": 0.037}, "r2SCAN": {"without_the_guest": {"neighbours_ang": "1 Mo at 2.715, 4 Mo at 2.727, 2 Mo at 2.730, 1 Mo at 2.857, 1 Mo at 3.139, 4 Mo at 3.150", "bader_charge_e": 0.02}, "neighbours_ang": "1 Mo at 2.742, 4 Mo at 2.757, 1 Mo at 2.766, 1 Mo at 2.775, 1 Mo at 2.863, 2 Mo at 3.145, 1 Mo at 3.162, 2 Mo at 3.176", "move_off_the_site_ang": 0.03, "bader_charge_e": 0.68, "segregation_on_the_coarser_mesh_eV": 0.029}}, {"height_ang": -3.32, "segregation_energy_eV": {"r2SCAN": 0.048}, "r2SCAN": {"without_the_guest": {"neighbours_ang": "1 Mo at 2.715, 3 Mo at 2.722, 4 Mo at 2.730, 1 Mo at 3.139, 3 Mo at 3.145, 2 Mo at 3.152", "bader_charge_e": 0.01}, "neighbours_ang": "1 Mo at 2.738, 6 Mo at 2.747, 1 Mo at 2.751, 4 Mo at 3.155, 2 Mo at 3.162", "move_off_the_site_ang": 0.0, "bader_charge_e": 0.68, "segregation_on_the_coarser_mesh_eV": 0.052}}, {"height_ang": -9.74, "segregation_energy_eV": {"r2SCAN": -0.01}, "r2SCAN": {"without_the_guest": {"neighbours_ang": "7 Mo at 2.728, 1 Mo at 2.732, 5 Mo at 3.150, 1 Mo at 3.154", "bader_charge_e": 0.0}, "neighbours_ang": "8 Mo at 2.748, 6 Mo at 3.160", "move_off_the_site_ang": 0.0, "bader_charge_e": 0.69, "segregation_on_the_coarser_mesh_eV": -0.013}}, {"height_ang": -11.03, "role": "the reference", "stands_at_eV": 0.0, "r2SCAN": {"without_the_guest": {"neighbours_ang": "8 Mo at 2.729, 6 Mo at 3.150", "bader_charge_e": 0.0}, "neighbours_ang": "8 Mo at 2.748, 6 Mo at 3.160", "move_off_the_site_ang": 0.0, "bader_charge_e": 0.68}}], "relaxation_volume_at_the_reference_from_the_cell's_pressure_r2SCAN_ang3": 2.0, "clean_fault_r2SCAN": {"energy_mJ_per_m2": 1591, "expansion_along_the_normal_ang": 0.18, "volume_for_each_site_ang3": 15.77}, "perfect_crystal_r2SCAN": {"space_group": "Im-3m (229)", "unstrained_cell_to_which_the_indices_refer": {"a_ang": 3.151, "b_ang": 3.151, "c_ang": 3.151, "alpha": 90.0, "beta": 90.0, "gamma": 90.0}, "bulk_modulus_at_fixed_shape_and_sites_GPa": 272}, "structures_r2SCAN": {"about": "The atoms are those nearest the guest, in Å from it, with z along the fault's normal.", "cell_ang": [[0.0, -8.912, 0.0], [8.186, 4.456, 0.0], [0.646, -2.228, 22.051]], "at_a_height_of_-0.75_ang": ["Nb 0.000 0.000 0.000", "Mo -0.264 2.301 1.474", "Mo -0.263 -2.299 1.476", "Mo -0.916 -2.235 -1.344", "Mo -0.915 2.236 -1.345", "Mo 0.916 0.000 -2.626", "Mo 2.818 0.003 -0.057", "Mo -2.823 0.001 -0.064", "Mo 0.640 0.001 2.771", "Mo 1.824 -2.222 -1.340", "Mo 1.824 2.225 -1.341", "Mo -1.822 0.001 -2.621", "Mo -2.066 0.001 2.722", "Mo 2.456 -2.217 1.447", "Mo 2.457 2.221 1.447", "Mo -2.984 -2.231 1.448", "Mo -2.984 2.232 1.450", "Mo 3.373 0.001 2.734", "Mo -0.002 4.458 -0.078", "Mo -3.638 -2.219 -1.344", "Mo -3.636 2.221 -1.343", "Mo 0.000 -2.226 -3.900", "Mo 0.000 2.227 -3.901", "Mo 3.650 0.001 -2.628", "Mo -1.176 2.235 4.031", "Mo -1.176 -2.232 4.032", "Mo 1.560 -2.229 4.030", "Mo 1.560 2.231 4.031"], "at_the_reference": ["Nb 0.000 0.000 0.000", "Mo 2.747 0.000 0.001", "Mo -2.747 0.000 -0.001", "Mo 0.916 -2.244 1.295", "Mo 0.913 0.000 -2.592", "Mo -0.913 0.000 2.592", "Mo -0.916 2.244 -1.295", "Mo 0.916 2.244 1.295", "Mo -0.916 -2.244 -1.295", "Mo 1.825 -2.233 -1.290", "Mo -1.825 2.233 1.290", "Mo 1.825 2.233 -1.290", "Mo -1.825 -2.233 1.290", "Mo 1.825 0.000 2.581", "Mo -1.825 0.000 -2.581", "Mo 0.000 -4.456 0.000", "Mo 3.638 -2.228 1.289", "Mo -3.638 2.228 -1.289", "Mo 3.638 2.228 1.289", "Mo -3.638 -2.228 -1.289", "Mo -3.640 0.000 2.577", "Mo 3.640 0.000 -2.577", "Mo 0.000 -2.230 -3.866", "Mo 0.000 2.230 3.866", "Mo 0.000 2.230 -3.866", "Mo 0.000 -2.230 3.866"]}, "run_times": ["r²SCAN relaxation of the perfect crystal, in the DFT code (1 atoms): 13 s on 8 vCPUs (AMD EPYC).", "r²SCAN single points of the perfect crystal, in the DFT code, in which at least one calculation stopped for want of memory (17 atoms): 650 s on 8 vCPUs (AMD EPYC).", "r²SCAN relaxations and single points along a slip, in the DFT code, 2 runs (17 atoms): 301 to 2,166 s each on 16 vCPUs (AMD EPYC).", "a search of a guest's sites and forms on the learned potential PET-MAD (102 atoms): 51 s on 16 vCPUs (AMD EPYC).", "r²SCAN runs of the wide cell without a guest, in the DFT code, 2 runs (102 atoms): 197 to 820 s each on 16 vCPUs (AMD EPYC, Intel Xeon).", "r²SCAN relaxation and single point of a guest at one site, in the DFT code, 5 runs (102 atoms): 1,256 to 3,205 s each on 16 vCPUs (AMD EPYC, Intel Xeon).", "PBEsol search for the perfect crystal's volume, in the DFT code (1 atoms): 5 s on 8 vCPUs (AMD EPYC).", "PBEsol single points on r²SCAN's structures, in the DFT code, 3 runs (102 atoms): 437 to 1,502 s each on 16 vCPUs (AMD EPYC 9R45, Intel Xeon).", "RPBE search for the perfect crystal's volume, in the DFT code (1 atoms): 6 s on 8 vCPUs (AMD EPYC).", "RPBE single points on r²SCAN's structures, in the DFT code, 3 runs (102 atoms): 506 to 1,047 s each on 16 vCPUs (Intel Xeon, Intel Xeon 6975P-C)."]}